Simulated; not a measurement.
{"property": "nucleation of a metal on a surface: a small cluster, flat against heaped", "metal": "Mn", "atoms": 6, "substrate": "bare β-Si₃N₄(0001)", "series": ["Mn clusters on bare β-Si₃N₄(0001), by the number of atoms", "Clusters of 6 atoms on bare β-Si₃N₄(0001), by the metal", "Clusters of 6 Mn atoms, by the substrate"], "slab": "The slab was cut from the bulk crystal, with five atomic planes. Its lowest layers are held at the bulk's places, and their cut bonds are capped with H. Its top was annealed with the learned potential PET-MAD-S 1.6, and r²SCAN+rVV10 then chose among several forms. Its cell has 123 atoms. This is the cleaved face, whose threefold Si and twofold N atoms have states in the gap. The crystal's own narrow channels run straight through the slab, to its held back. So a structure in which the slab's atoms have moved far can count some of that gain as binding.", "method": "Plane-wave PAW DFT, with a dipole correction, a 2×2 k-mesh and 0.03 eV of Gaussian smearing, from which the energies are extrapolated to none. r²SCAN+rVV10 (cutoff 510 eV) chose the structures. PBEsol (510 eV) and rev-vdW-DF2 (510 eV) relaxed those again wherever they give a value, with no wider search. All are on r²SCAN+rVV10's lattice. HSE06+D3(BJ) (510 eV) gives single points on r²SCAN+rVV10's structures. In the DFT code each final energy had a search for lower electronic states with collinear spins, which doesn't try every magnetic order. There is no spin–orbit, zero-point or thermal term, and no vibrations were calculated. The free atom is in each method's lowest state, which needn't be the real atom's.", "search": "The learned potentials PET-MAD-S v1.6.0 and PET-OMat-S v1.0.0 (with D3) and a third one relaxed 510 random, grown and altered starts, and any that split or came within 4.3 Å of its periodic image was dropped. r²SCAN+rVV10 at 450 eV on a 1×1 k-mesh shifted off Γ began to relax 20 of their low structures, and went on with 6, of which 3 had the full settings. A potential also chose some of the relaxations' steps, but every structure here ends on DFT's own forces (at most 0.06 eV/Å, or 0.08 in the other relaxed methods).", "definitions": "A cluster is heaped if an atom sits on top of others, or stands over 1.2 Å above one and clearly further from the slab, so an upright one counts. Any other is called flat, and can be tilted, puckered or even three-dimensional. Either may be a saddle. One under which a bond of the slab has parted counts apart, as reacted. Reactions, alloying and defects weren't searched for. But for their difference, the energies are of the lower of flat and heaped, and a positive binding is a gain.", "known_errors": "This method missed our own marks against measurements. In r²SCAN+rVV10, dimers' binding on metals had a median error of 47% (0.09 eV; always guessing the measured median gives 34%), too strong in 6 of 14, with the right sign in 10 of 11 changes over 0.1 eV. Lone atoms' binding, nearly all on metals, had a median error of 26% (0.53 eV; always guessing the measured median gives 15%), too strong in 21 of 26, with the right sign in 48 of 62 changes over 0.1 eV. Whether the flat cluster of six is the lower gave the observed wetting in 50 of 59 pairs, and wrongly said 'wets' in 9 and 'does not wet' in 0, while guessing that metals alone are wetted gets 50. No nitride, silica or passivated face was among these. A search of twice the effort from another seed, on 25 random pairs of this sort, ended over 0.1 eV lower for 8 of 129 structures and as much higher for 1 (by at most 1.2 eV, or 11% of that one's binding against free atoms). It found 6 forms that the first hadn't, and missed 3. With a denser mesh (and a metal one layer thicker) or a wider sheet, the binding per atom of 12 clusters of four against free atoms moved by at most 0.09 eV (2%). Heaped less flat moved by at most 0.11 eV (10% of its mean size), but for one case whose new search missed the lowest heap, by 2.0 eV.", "doubts": ["Some of these results are doubtful; see the notes after them."], "note": "Its flat form's atoms differ in height by 0.9 Å, so that form isn't a level layer. Its heaped form reaches 1.7 Å deeper than the flat one, into the surface or a hollow of it, and so isn't a mound on top.", "energies_eV": {"heaped less flat, for the whole cluster (positive if flat is lower)": {"r²SCAN+rVV10": 0.89, "HSE06+D3(BJ)": 0.62}, "binding per atom, against lone adatoms": {"r²SCAN+rVV10": -0.75, "HSE06+D3(BJ)": -0.73}, "binding of the last atom, against a lone adatom": {"r²SCAN+rVV10": -1.63}, "binding per atom, against free atoms": {"r²SCAN+rVV10": 3.74, "HSE06+D3(BJ)": 3.42}, "binding against two clusters, of 4 and 2 atoms": {"r²SCAN+rVV10": -0.98, "HSE06+D3(BJ)": -1.09}, "binding against two clusters, of 3 and 3 atoms": {"r²SCAN+rVV10": -1.91}}, "agreement_on_the_sign": {"heaped less flat, for the whole cluster (positive if flat is lower)": "all 2 methods agree", "binding per atom, against lone adatoms": "all 2 methods agree"}, "changes_of_form": ["In PBEsol the flat cluster fell apart.", "In rev-vdW-DF2 the flat cluster fell apart."], "structures_in_r²SCAN+rVV10": {"surface_cell_ang": [[13.16, 0.0], [-6.58, 11.4]], "flat": {"shape": "planar", "raised_atoms": 0, "distances_between_neighbours_ang": [2.58, 2.64, 2.7, 2.74, 2.78, 3.13, 3.25], "each_atom's_nearest_in_the_slab_ang": ["N 2.03", "N 1.96", "N 2.00", "N 2.16, N 2.23, Si 2.48", "N 2.01, N 2.10", "N 2.01"], "heights_over_the_clean_slab's_highest_atom_but_H_ang": [1.27, 1.19, 1.31, 0.72, 0.46, 1.13], "largest_move_of_a_slab_atom_but_H_ang": 0.45, "bader_charge_e": 4.17, "atoms'_Hirshfeld_moments_muB": [4.3, -4.2, 4.0, 4.3, -4.1, -4.6], "moment_of_the_cell_muB": 0.0, "highest_filled_and_lowest_empty_level_on_the_mesh_from_the_vacuum_eV": [-4.05, -3.54], "binding_within_the_cluster_lifted_off_and_frozen_eV": 4.65, "binding_of_that_frozen_cluster_to_the_slab_eV": 17.78, "distance_to_its_periodic_image_ang": 5.8, "atoms_from_its_middle_ang": ["Mn -1.95 0.59 0.25", "Mn -1.87 -2.15 0.18", "Mn 0.38 -0.78 0.30", "Mn 3.18 -2.03 -0.30", "Mn -2.28 3.72 -0.55", "Mn 2.53 0.64 0.12"], "nearest_slab_atoms_ang": ["N -3.19 -2.09 -1.27", "N 1.18 -1.77 -1.25", "N 3.42 1.80 -1.26", "N -3.07 5.44 -1.23", "N -1.43 1.92 -1.19", "N 5.13 -2.01 -1.23", "N -3.35 3.16 -2.64", "Si 2.86 -4.35 -1.09", "Si 0.00 -3.09 -1.16", "Si -3.71 -0.48 -1.14", "Si -2.68 4.79 -2.77", "Si -0.03 4.61 -1.28", "Si 4.26 -2.11 -2.73", "Si 0.31 1.48 -1.11", "N 3.24 -0.66 -2.62", "N -0.97 4.51 -2.78", "N 3.26 -3.51 -2.70", "Si -2.34 1.75 -2.68", "Si 2.58 3.20 -1.53", "Si -2.68 -2.91 -2.67", "Si 3.94 0.94 -2.67", "Si 1.50 -0.86 -2.68", "N -0.93 -3.06 -2.69", "N 0.99 3.15 -1.04", "N -3.34 0.34 -2.69", "N 0.74 0.71 -2.68", "N 1.05 -4.53 -1.05"]}, "heaped": {"shape": "three-dimensional", "raised_atoms": 3, "distances_between_neighbours_ang": [2.6, 2.66, 2.75, 2.8, 2.89, 3.0, 3.03, 3.04], "each_atom's_nearest_in_the_slab_ang": ["N 2.02", "N 2.34, N 2.36, N 2.39, N 2.41, N 2.44, N 2.53", "N 2.01", "N 2.06", "N 1.97", "N 1.98"], "heights_over_the_clean_slab's_highest_atom_but_H_ang": [1.35, -1.2, 1.34, 1.19, 0.97, 1.4], "largest_move_of_a_slab_atom_but_H_ang": 0.49, "bader_charge_e": 4.19, "atoms'_Hirshfeld_moments_muB": [4.4, 4.4, -4.4, -4.6, 4.5, -4.2], "moment_of_the_cell_muB": 0.0, "highest_filled_and_lowest_empty_level_on_the_mesh_from_the_vacuum_eV": [-4.29, -3.6], "binding_within_the_cluster_lifted_off_and_frozen_eV": 5.68, "binding_of_that_frozen_cluster_to_the_slab_eV": 15.86, "distance_to_its_periodic_image_ang": 7.6, "atoms_from_its_middle_ang": ["Mn -2.19 -1.30 0.51", "Mn -1.42 0.15 -2.04", "Mn -2.34 1.45 0.50", "Mn 3.39 -1.44 0.35", "Mn 2.41 1.17 0.13", "Mn 0.15 -0.02 0.56"], "nearest_slab_atoms_ang": ["N 3.13 2.55 -1.08", "N 0.53 -0.84 -1.21", "N -1.60 2.32 -1.14", "N -3.37 -1.18 -1.13", "N 4.88 -1.31 -1.06", "N 0.49 1.48 -2.58", "N -1.29 -2.20 -2.57", "N -3.60 1.14 -2.54", "Si -4.05 0.39 -0.94", "Si -0.41 -2.30 -0.96", "Si 2.50 -3.47 -1.06", "Si 1.25 -0.10 -2.56", "Si 0.14 2.27 -0.97", "N 2.96 0.14 -2.41", "Si -2.62 2.62 -2.50", "Si -3.04 -2.13 -2.52", "Si 3.95 -1.29 -2.53", "Si 3.62 1.76 -2.49", "N -1.69 2.51 -3.99", "N 0.71 -0.88 -4.01", "N -3.44 -1.24 -3.99", "N 2.85 -2.60 -2.58", "Si 2.52 4.16 -1.01", "Si 0.04 2.36 -4.00", "Si -0.32 -2.29 -4.00", "Si -4.13 0.35 -3.99", "N 0.73 3.94 -0.88"]}}, "states_in_HSE06+D3(BJ)": {"flat": {"moment_of_the_cell_muB": 0.0, "highest_filled_and_lowest_empty_level_on_the_mesh_from_the_vacuum_eV": [-4.1, -3.25]}, "heaped": {"moment_of_the_cell_muB": 0.0, "highest_filled_and_lowest_empty_level_on_the_mesh_from_the_vacuum_eV": [-4.41, -3.3]}, "clean slab": {"band_edges_from_the_vacuum_on_a_3x3_mesh_through_Gamma_eV": [-6.75, -3.02]}, "D3's_part_of_heaped_less_flat_which_can_jump_with_coordination_eV": 0.08}, "lone_adatom": {"binding_against_the_free_atom_eV": {"r²SCAN+rVV10": 4.49, "PBEsol": 4.79, "rev-vdW-DF2": 4.25, "HSE06+D3(BJ)": 4.15}, "in_r²SCAN+rVV10": {"each_atom's_nearest_in_the_slab_ang": ["N 2.04, N 2.14, N 2.26"], "heights_over_the_clean_slab's_highest_atom_but_H_ang": [0.17], "largest_move_of_a_slab_atom_but_H_ang": 0.37, "bader_charge_e": 1.22, "atoms'_Hirshfeld_moments_muB": [4.1], "moment_of_the_cell_muB": 3.0, "highest_filled_and_lowest_empty_level_on_the_mesh_from_the_vacuum_eV": [-5.44, -3.54]}}, "free_atom's_unpaired_electrons": {"r²SCAN+rVV10": 5.0, "PBEsol": 5.0, "rev-vdW-DF2": 5.0, "HSE06+D3(BJ)": 5.0}, "clean_slab_in_r²SCAN+rVV10": {"band_edges_from_the_vacuum_on_a_3x3_mesh_through_Gamma_eV": [-6.19, -3.34]}, "other_runs": "Those of the lone adatom, the clean slab and the other references are in this pair's record of two atoms, and each smaller cluster's in its own.", "notes_on_the_results": {"doubts": ["An atom of the heaped cluster of 5 lies 1.1 Å below the slab's highest atom but H, and so in the surface or a hollow of it.", "An atom of the heaped cluster lies 1.2 Å below the slab's highest atom but H, and so in the surface or a hollow of it.", "The program questioned the state or energy of the flat cluster in r²SCAN+rVV10 (unconfirmed_state), the flat cluster in HSE06+D3(BJ) (unconfirmed_state) and the heaped cluster in HSE06+D3(BJ) (dispersion_reference_change)."]}, "run_times": ["relaxations with a learned potential, and not DFT, 5 runs (129 atoms): 1 to 30 s each on one shared H100.", "search for a cluster's structures on the learned potential PET-MAD-S v1.6.0 (129 atoms): 1,251 s on 8 vCPUs (Intel Xeon).", "search for a cluster's structures on the learned potential PET-OMat-S v1.0.0 (129 atoms): 762 s on 8 vCPUs (AMD EPYC).", "r²SCAN+rVV10 points of a first look at a cluster, in the DFT code, 9 runs (129 atoms): 174 to 395 s each on 8 vCPUs (AMD EPYC, AMD EPYC 9755, Intel Xeon).", "r²SCAN+rVV10 points of a first look at a cluster (first steps chosen on PET-MAD-S v1.6.0, corrected to them), in the DFT code, 6 runs (129 atoms): 234 to 552 s each on 8 vCPUs (AMD EPYC, AMD EPYC 9755, Intel Xeon).", "r²SCAN+rVV10 points of a first look at a cluster (first steps chosen on PET-OMat-S v1.0.0, corrected to them), in the DFT code, 5 runs (129 atoms): 203 to 478 s each on 8 vCPUs (AMD EPYC, AMD EPYC 9755, Intel Xeon).", "r²SCAN+rVV10 points that relax a cluster (first steps chosen on PET-OMat-S v1.0.0, corrected to them), in the DFT code, 3 runs (129 atoms): 301 to 892 s each on 8 vCPUs (AMD EPYC, Intel Xeon).", "r²SCAN+rVV10 points that relax a cluster (first steps chosen on PET-MAD-S v1.6.0, corrected to them), in the DFT code, 2 runs (129 atoms): 1,011 to 1,661 s each on 8 vCPUs (AMD EPYC, Intel Xeon).", "r²SCAN+rVV10 points that relax a cluster, in the DFT code (129 atoms): 349 s on 8 vCPUs (AMD EPYC).", "r²SCAN+rVV10 points that relax a cluster, with the search for lower states (first steps chosen on PET-OMat-S v1.0.0, corrected to them), in the DFT code, 2 runs (129 atoms): 723 to 1,419 s each on 16 vCPUs (AMD EPYC, Intel Xeon).", "r²SCAN+rVV10 points that relax a cluster, with the search for lower states, in the DFT code (129 atoms): 1,769 s on 16 vCPUs (Intel Xeon).", "PBEsol points that relax a cluster, with the search for lower states (first steps chosen on PET-OMat-S v1.0.0, corrected to them), in the DFT code, 2 runs (129 atoms): 513 to 1,151 s each on 16 vCPUs (AMD EPYC, Intel Xeon).", "rev-vdW-DF2 points that relax a cluster, with the search for lower states (first steps chosen on PET-OMat-S v1.0.0, corrected to them), in the DFT code, 2 runs (129 atoms): 703 to 829 s each on 16 vCPUs (AMD EPYC, Intel Xeon).", "HSE06+D3(BJ) single point of a cluster on its slab, with the search for lower states, in the DFT code, 2 runs (129 atoms): 2,575 to 5,484 s each on 32 vCPUs (AMD EPYC, Intel Xeon).", "r²SCAN+rVV10 single points of a cluster lifted off its slab, with the search for lower states, in the DFT code, 2 runs (6 atoms): 805 to 1,930 s each on 8 vCPUs (Intel Xeon)."]}